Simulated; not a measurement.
{"series": "Diffusion of Cu in place of Al, with one Al vacancy, along grain boundaries of CoAl (CsCl type)", "what_changes": "the boundary", "about": "These values are gathered from the members' own records, and the series may have further members that aren't given here. A pair of members is compared in the methods that have both. The methods disagree on it if two put it in opposite orders, each by more than any stated margin, and it's otherwise too close to tell if one is within that margin. Signs are counted likewise. A percentage is null where the mean size is within the margin. Agreement between methods doesn't show that they're right.", "quantities": [{"quantity": "migration barrier in the easiest direction, in eV", "methods_and_checks": ["Each migration barrier counts from the lowest state in its own cell, so a boundary that binds the mover can have a higher one than the crystal and still carry more. A migration barrier leaves out the cost of forming the defect. Antisites weren't sought beside a guest, while one of the host's own defects stands for any small group that was found with that atom less or more. Too few measurements could be compared to pass or fail our migration barriers in conducting compounds. The mean error of r²SCAN was 1.56 eV for 3 loosely measured activation energies of guests in films of TiN (205% of their size, with all of ours too high). Such measurements disagree widely, and a film may have open gaps between its grains."], "members": [{"member": "Σ3 (112)[1-10] symmetric tilt boundary"}, {"member": "Σ5 (310)[001] symmetric tilt boundary"}, {"member": "Σ9 (221)[1-10] symmetric tilt boundary"}]}, {"quantity": "segregation energy of the lowest state, in eV (negative where it's bound)", "methods_and_checks": ["Each migration barrier counts from the lowest state in its own cell, so a boundary that binds the mover can have a higher one than the crystal and still carry more. A migration barrier leaves out the cost of forming the defect. Antisites weren't sought beside a guest, while one of the host's own defects stands for any small group that was found with that atom less or more. Too few measurements could be compared to pass or fail our migration barriers in conducting compounds. The mean error of r²SCAN was 1.56 eV for 3 loosely measured activation energies of guests in films of TiN (205% of their size, with all of ours too high). Such measurements disagree widely, and a film may have open gaps between its grains."], "members": [{"member": "Σ3 (112)[1-10] symmetric tilt boundary"}, {"member": "Σ5 (310)[001] symmetric tilt boundary"}, {"member": "Σ9 (221)[1-10] symmetric tilt boundary"}]}, {"quantity": "migration barrier in the easiest direction less the perfect crystal's, in eV", "methods_and_checks": ["Each migration barrier counts from the lowest state in its own cell, so a boundary that binds the mover can have a higher one than the crystal and still carry more. A migration barrier leaves out the cost of forming the defect. Antisites weren't sought beside a guest, while one of the host's own defects stands for any small group that was found with that atom less or more. Too few measurements could be compared to pass or fail our migration barriers in conducting compounds. The mean error of r²SCAN was 1.56 eV for 3 loosely measured activation energies of guests in films of TiN (205% of their size, with all of ours too high). Such measurements disagree widely, and a film may have open gaps between its grains."], "members": [{"member": "Σ3 (112)[1-10] symmetric tilt boundary"}, {"member": "Σ5 (310)[001] symmetric tilt boundary"}, {"member": "Σ9 (221)[1-10] symmetric tilt boundary"}]}, {"quantity": "activation energy of that mover's dilute flux in the easiest direction less the perfect crystal's, in eV (with the segregation energy counted)", "methods_and_checks": ["Each migration barrier counts from the lowest state in its own cell, so a boundary that binds the mover can have a higher one than the crystal and still carry more. A migration barrier leaves out the cost of forming the defect. Antisites weren't sought beside a guest, while one of the host's own defects stands for any small group that was found with that atom less or more. Too few measurements could be compared to pass or fail our migration barriers in conducting compounds. The mean error of r²SCAN was 1.56 eV for 3 loosely measured activation energies of guests in films of TiN (205% of their size, with all of ours too high). Such measurements disagree widely, and a film may have open gaps between its grains."], "members": [{"member": "Σ3 (112)[1-10] symmetric tilt boundary"}, {"member": "Σ5 (310)[001] symmetric tilt boundary"}, {"member": "Σ9 (221)[1-10] symmetric tilt boundary"}]}]}